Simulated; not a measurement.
{"formula": "Y2Ru3Pd", "space_group": "R-3m", "property": "Bader charges", "method": {"name": "r²SCAN, with Bader's analysis of the density", "program": "our DFT code", "known_error": "In our tests on over 100 crystals, our DFT code's and VASP's mean charges of an element differed by 0.01 e in the median, and by about 0.3 e at most, in perchlorates, where our DFT code's match a calculation with all the electrons."}, "notes": ["A Bader charge is not an oxidation state: in a salt it's usually smaller, and in an alloy it also counts how the atoms share the space.", "Our own script averages the atoms' charges, and gives any maximum of the density on a bond between two like atoms of a non-metal or metalloid to those atoms.", "Electrons between the atoms, as in an electride, count as an atom's unless the density has a maximum there."], "values": {"mean_charges_e": {"Y": 1.63, "Ru": -0.77, "Pd": -0.96}, "mean_basin_volumes_Å3": {"Y": 14.6, "Ru": 19.5, "Pd": 19.6}}, "structure": {"cell": {"a": 5.218, "c": 13.629}, "sites": [["Y", "6c", 0, 0, 0.3805], ["Ru", "9d", 0.5, 0, 0.5], ["Pd", "3a", 0, 0, 0]], "relaxed_in": "r²SCAN", "starting_structure": "a guess, made by putting other elements into another crystal's structure, and relaxing or resizing it with learned potentials"}, "ground_state": {"method": "r²SCAN", "program": "our DFT code", "energy_above_hull_meV_per_atom": 41, "magnetic_order": "none"}, "run_times": {"this_property": ["Our DFT code, r²SCAN single point with Bader charges (6 atoms, 1,024 k-points): 18 s on 4 vCPUs (AMD EPYC)."]}}